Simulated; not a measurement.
{"formula": "Ag4PoSe", "space_group": "Amm2", "property": "Bader charges", "method": {"name": "r²SCAN, with Bader's analysis of the density", "program": "our DFT code", "known_error": "In our tests on over 100 crystals, our DFT code's and VASP's mean charges of an element differed by 0.01 e in the median, and by about 0.3 e at most, in perchlorates, where our DFT code's match a calculation with all the electrons."}, "notes": ["A Bader charge is not an oxidation state: in a salt it's usually smaller, and in an alloy it also counts how the atoms share the space.", "Our own script averages the atoms' charges, and gives any maximum of the density on a bond between two like atoms of a non-metal or metalloid to those atoms.", "Electrons between the atoms, as in an electride, count as an atom's unless the density has a maximum there.", "The values leave out spin–orbit coupling.", "The remaining notes are on the crystal's structure and ground state.", "Nearly all the compounds of Po from which the hull is built are copies of like elements' compounds, so a missing competing phase is likelier than usual.", "r²SCAN puts Cu's and Ag's filled d levels too high, so such a compound's gap is typically 0.6 to 1.1 eV too narrow, and can close."], "values": {"mean_charges_e": {"Ag": 0.2, "Po": -0.2, "Se": -0.6}, "mean_basin_volumes_Å3": {"Ag": 20.9, "Po": 32.5, "Se": 24.3}}, "structure": {"cell": {"a": 6.705, "b": 7.195, "c": 5.825}, "sites": [["Ag", "8f", 0.2748, 0.1977, 0], ["Po", "2a", 0, 0, 0.3132], ["Se", "2b", 0.5, 0, 0.6806]], "relaxed_in": "r²SCAN", "starting_structure": "a guess, made by putting other elements into another crystal's structure, with its cell estimated from like compounds, by learned potentials and a fit to DFT's volumes"}, "ground_state": {"method": "r²SCAN", "program": "our DFT code", "energy_above_hull_meV_per_atom": 43, "magnetic_order": "none"}, "run_times": {"this_property": ["Our DFT code, r²SCAN single point with Bader charges (6 atoms, 320 k-points): 40 s on 4 vCPUs (Intel Xeon)."]}}